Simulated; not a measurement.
{"material": "amorphous La₅₁Al₂₆Si₁₄Ta₉ oxide", "family": "silicate, aluminate and oxynitride glasses", "design": {"Al": 26, "Mg": 0, "Sr": 0, "La": 51, "Y": 0, "Sc": 0, "Ta": 9, "Ti": 0, "nitrogen": 0}, "nominal_atomic_percent": {"La": 19.17, "Al": 9.77, "Si": 5.26, "Ta": 3.38, "O": 62.41}, "method": "One small cell of this glass, which a learned potential quenched from the melt. r²SCAN in the DFT code relaxed the atoms without spin, in a cell whose volume the potential had set, and HSE06 was run on the result. A gap lies between a cell's highest filled and lowest empty levels at Γ, so tail and defect states count. The formation energy is from the elements' crystals and O₂ and N₂ molecules, with no correction. The quench is many orders of magnitude faster than any real melt's, and the glass has no hydrogen or pores, so a deposited film may be denser or lighter. This composition may crystallise or unmix when it is really melted.", "check_against_measurements": "None of these values has been checked against measurements.", "atoms_in_the_cell": {"Al": 8, "La": 16, "O": 51, "Si": 5, "Ta": 2}, "shows_crystalline_order": false, "formation_energy_ev_per_atom": -3.407, "r2scan_gap_ev": 4.37, "hse06_gap_ev": 5.502, "relaxation": {"converged": true, "steps": 11, "energy_change_ev": -0.142, "largest_force_left_ev_per_angstrom": 0.055}, "structure_from_the_learned_potential": {"cubic_cell_side_angstrom": 10.632, "positions_angstrom": {"Al": [[4.788, 7.906, 5.515], [9.485, 9.041, 0.611], [9.599, 1.295, 4.974], [6.972, 7.554, 7.393], [1.36, 0.261, 0.465], [2.238, 1.546, 8.336], [2.129, 5.826, 3.287], [4.886, 5.764, 9.054]], "La": [[8.591, 3.423, 2.851], [9.549, 5.602, 6.067], [5.025, 2.085, 3.071], [9.991, 9.709, 7.708], [5.401, 4.663, 5.715], [6.406, 0.363, 6.935], [0.461, 8.824, 3.782], [5.156, 5.671, 1.906], [1.438, 7.349, 10.631], [3.194, 0.19, 5.332], [5.231, 2.706, 9.673], [7.041, 9.874, 3.193], [1.919, 3.465, 5.265], [10.197, 2.753, 9.914], [8.317, 5.971, 10.129], [4.294, 9.266, 9.272]], "O": [[4.719, 8.234, 3.729], [6.91, 2.501, 8.003], [1.816, 1.542, 6.651], [6.258, 0.004, 9.442], [3.122, 5.677, 9.512], [7.736, 9.151, 7.309], [9.081, 5.66, 3.569], [2.117, 7.346, 2.37], [9.974, 8.364, 9.712], [2.17, 8.021, 8.329], [4.227, 2.72, 5.332], [0.137, 9.964, 1.327], [8.703, 1.447, 6.533], [7.748, 3.894, 5.868], [2.016, 3.219, 8.919], [4.686, 9.311, 6.626], [3.884, 0.994, 8.548], [2.665, 9.702, 0.432], [10.469, 10.445, 5.257], [2.585, 2.207, 3.307], [6.867, 1.694, 0.715], [8.649, 8.235, 3.683], [1.077, 0.633, 9.343], [4.909, 4.433, 7.939], [10.619, 7.642, 6.574], [6.331, 7.096, 5.806], [6.333, 3.939, 3.137], [8.951, 4.09, 0.628], [8.41, 1.119, 3.662], [5.023, 10.319, 1.921], [8.838, 0.767, 9.666], [1.548, 4.431, 2.263], [0.571, 5.282, 9.748], [1.343, 1.984, 1.006], [3.711, 5.201, 3.73], [5.67, 7.308, 8.637], [9.702, 7.415, 1.492], [3.714, 6.644, 6.152], [10.353, 2.868, 4.654], [4.266, 7.714, 0.771], [1.197, 6.036, 4.782], [9.387, 3.686, 7.903], [5.649, 0.399, 4.654], [5.892, 5.086, 10.362], [2.166, 8.727, 5.5], [3.764, 3.205, 1.197], [2.484, 10.001, 3.18], [1.532, 5.264, 7.286], [7.886, 9.767, 0.812], [7.278, 6.707, 1.842], [8.182, 6.369, 7.848]], "Si": [[8.633, 6.937, 2.695], [2.287, 2.999, 1.911], [1.86, 4.84, 8.846], [7.453, 0.438, 10.476], [8.195, 2.926, 7.107]], "Ta": [[3.731, 8.977, 2.167], [1.913, 7.231, 6.622]]}}, "structure_relaxed_by_dft": {"cubic_cell_side_angstrom": 10.632, "positions_angstrom": {"Al": [[4.774, 7.911, 5.524], [9.506, 9.002, 0.59], [9.665, 1.363, 4.985], [6.978, 7.53, 7.389], [1.332, 0.253, 0.495], [2.229, 1.542, 8.374], [2.131, 5.828, 3.284], [4.873, 5.735, 9.009]], "La": [[8.553, 3.498, 2.899], [9.579, 5.554, 6.086], [4.93, 2.118, 3.114], [10.013, 9.706, 7.732], [5.409, 4.678, 5.685], [6.439, 0.345, 6.906], [0.461, 8.846, 3.805], [5.127, 5.661, 1.868], [1.474, 7.299, 0.059], [3.203, 0.181, 5.374], [5.258, 2.673, 9.679], [7.093, 10.054, 3.091], [1.965, 3.503, 5.326], [10.168, 2.721, 9.921], [8.313, 5.939, 10.143], [4.291, 9.252, 9.287]], "O": [[4.663, 8.258, 3.742], [6.927, 2.491, 8.004], [1.814, 1.52, 6.692], [6.232, 0.024, 9.447], [3.11, 5.672, 9.518], [7.759, 9.126, 7.325], [9.096, 5.754, 3.638], [2.095, 7.378, 2.419], [10.054, 8.352, 9.703], [2.187, 8.042, 8.305], [4.225, 2.671, 5.343], [0.087, 9.976, 1.355], [8.71, 1.436, 6.52], [7.747, 3.873, 5.847], [2.0, 3.212, 8.954], [4.677, 9.319, 6.648], [3.867, 0.986, 8.599], [2.627, 9.687, 0.464], [10.536, 10.503, 5.247], [2.538, 2.318, 3.305], [6.966, 1.587, 0.782], [8.612, 8.343, 3.55], [1.061, 0.618, 9.363], [4.857, 4.389, 7.914], [10.63, 7.66, 6.515], [6.322, 7.099, 5.806], [6.292, 3.949, 3.17], [8.923, 4.056, 0.616], [8.49, 1.219, 3.656], [4.991, 10.332, 1.905], [8.847, 0.688, 9.608], [1.562, 4.511, 2.157], [0.553, 5.263, 9.756], [1.309, 1.999, 1.014], [3.711, 5.167, 3.705], [5.645, 7.29, 8.609], [9.699, 7.369, 1.451], [3.726, 6.62, 6.164], [10.354, 2.984, 4.748], [4.209, 7.714, 0.776], [1.24, 5.997, 4.807], [9.388, 3.666, 7.886], [5.686, 0.389, 4.663], [5.89, 5.056, 10.318], [2.224, 8.684, 5.47], [3.75, 3.201, 1.162], [2.468, 10.057, 3.182], [1.544, 5.256, 7.308], [7.878, 9.658, 0.727], [7.294, 6.61, 1.833], [8.183, 6.344, 7.852]], "Si": [[8.625, 6.967, 2.682], [2.259, 3.05, 1.873], [1.847, 4.825, 8.867], [7.479, 0.377, 10.447], [8.193, 2.912, 7.088]], "Ta": [[3.719, 9.007, 2.194], [1.924, 7.22, 6.612]]}}, "run_times": ["a learned potential's quench at 7 K/ps in LAMMPS, 4 melts to a run, 4 runs (401 to 402 atoms): 2,894 to 4,217 s each on 4 vCPUs (AMD EPYC).", "a learned potential's quench of 6 small cells in LAMMPS (80 atoms): 215 s on 4 vCPUs (AMD EPYC).", "r²SCAN relaxation, 6 runs (80 to 82 atoms): 31 to 70 s each on 16 vCPUs (AMD EPYC, Intel Xeon).", "r²SCAN single point, 6 runs (80 to 82 atoms): 9 to 15 s each on 16 vCPUs (AMD EPYC, Intel Xeon).", "HSE06 single point, 6 runs (80 to 82 atoms): 17 to 50 s each on 16 vCPUs (AMD EPYC, Intel Xeon)."]}